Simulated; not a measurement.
{"series": "Adsorption of chlorinating gases on GaN(0001), with NH₂ on three in four of the top Ga atoms and NH₃ on the rest", "what_changes": "the gas", "about": "These values are gathered from the members' own records, and the series may have further members that aren't given here. A pair of members is compared in the methods that have both. The methods disagree on it if two put it in opposite orders, each by more than any stated margin, and it's otherwise too close to tell if one is within that margin. Signs are counted likewise. A percentage is null where the mean size is within the margin. Agreement between methods doesn't show that they're right.", "quantities": [{"quantity": "adsorption energy, in eV", "methods_and_checks": ["Plane-wave PAW DFT, with one adsorbate in a periodic slab's cell. A learned potential proposed the poses, r²SCAN+rVV10 relaxed the best, and the other functionals took its lowest structure, which they relaxed again on metals and left as it was elsewhere, so another form may be lower in them. Each value is for the lowest structure found in which the adsorbate stays whole, counted from the clean slab and the free adsorbate, and is negative for binding. A member that reacted in every start, or in effect in its lowest structure, is missing. Reactions weren't searched for and no barrier was calculated, so a member with no remark on a lower product may be only metastable too. Members can also differ in their cell, as each one's coverage shows, and unlike surfaces in their slab's thickness and in how fully they're ended."], "members": [{"member": "HCl", "note": "1.0 per nm²; no bond to the surface; the search also met a lower product of a reaction, at -1.18 eV in r²SCAN+rVV10; its class is unchecked against measurements", "r²SCAN+rVV10": -0.16, "rev-vdW-DF2": -0.13, "RPBE-D3": -0.14, "HSE06-D3": -0.16, "ωB97M-V": -0.16}, {"member": "Cl2", "note": "1.0 per nm²; Cl partly bonded to the surface's N at 2.20 Å, hydrogen-bonded; its class is unchecked against measurements", "r²SCAN+rVV10": -0.61, "rev-vdW-DF2": -0.59, "RPBE-D3": -0.59, "HSE06-D3": -0.46, "ωB97M-V": -0.1}, {"member": "BCl3", "note": "1.0 per nm²; B bonded to the surface's N at 1.59 Å, hydrogen-bonded; its class is unchecked against measurements", "r²SCAN+rVV10": -0.99, "rev-vdW-DF2": -0.86, "RPBE-D3": -0.84, "HSE06-D3": -1.12, "ωB97M-V": -0.98}], "agreement": {"margin": 0.05, "all methods": {"on_each_member's_sign": {"agree": 3, "disagree": 0}, "on_each_pair's_order": {"agree": 2, "disagree": 1}}, "rev-vdW-DF2 against r²SCAN+rVV10": {"on_each_member's_sign": {"agree": 3, "disagree": 0}, "on_each_pair's_order": {"agree": 3, "disagree": 0}, "mean_difference": 0.06, "mean_absolute_difference_as_percent_of_the_mean_size": 10.2, "mean_absolute_difference_in_changes_between_members_as_percent_of_their_mean_size": 13.3}, "RPBE-D3 against r²SCAN+rVV10": {"on_each_member's_sign": {"agree": 3, "disagree": 0}, "on_each_pair's_order": {"agree": 3, "disagree": 0}, "mean_difference": 0.0633, "mean_absolute_difference_as_percent_of_the_mean_size": 10.8, "mean_absolute_difference_in_changes_between_members_as_percent_of_their_mean_size": 15.7}, "HSE06-D3 against r²SCAN+rVV10": {"on_each_member's_sign": {"agree": 3, "disagree": 0}, "on_each_pair's_order": {"agree": 3, "disagree": 0}, "mean_difference": 0.00667, "mean_absolute_difference_as_percent_of_the_mean_size": 15.9, "mean_absolute_difference_in_changes_between_members_as_percent_of_their_mean_size": 33.7}, "ωB97M-V against r²SCAN+rVV10": {"on_each_member's_sign": {"agree": 3, "disagree": 0}, "on_each_pair's_order": {"agree": 2, "disagree": 1}, "mean_difference": 0.173, "mean_absolute_difference_as_percent_of_the_mean_size": 29.5, "mean_absolute_difference_in_changes_between_members_as_percent_of_their_mean_size": 61.4}}}]}